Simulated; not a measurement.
{"series": "Ordered monolayers: R–PO(OH)₂ → RPO₃H* + ½ H₂; bare Cu(100); 2.25 molecules per nm²", "what_changes": "the tail", "about": "These values are gathered from the members' own records, and the series may have further members that aren't given here. A pair of members is compared in the methods that have both. The methods disagree on it if two put it in opposite orders, each by more than any stated margin, and it's otherwise too close to tell if one is within that margin. Signs are counted likewise. A percentage is null where the mean size is within the margin. Agreement between methods doesn't show that they're right.", "quantities": [{"quantity": "the energy of the equation, per molecule, in eV", "methods_and_checks": ["Plane-wave PAW DFT in VASP 6.6.1, at 0 K with no vibrations. rev-vdW-DF2 relaxed the structures, and r²SCAN+rVV10, optB88-vdW and BEEF-vdW are single points on those. These calculations missed our marks against measured monolayers, as their changes of work function are off by 69 to 87%, mostly too negative, and their energies are unchecked. A second, harder search of 55 random layers found a packing over 0.1 eV lower for 3 of them, by up to 0.3 eV (16%). It moved their changes of work function, which depend strongly on the packing, by about 0.14 eV (12%) on average, and by up to 1.6 eV."], "members": [{"member": "R = 1H,1H,2H,2H-perfluorohexyl", "rev-vdW-DF2": -1.82, "r²SCAN+rVV10": -2.28, "optB88-vdW": -2.15, "BEEF-vdW": -1.48}, {"member": "R = 1H,1H,2H,2H-perfluorodecyl", "rev-vdW-DF2": -2.08, "r²SCAN+rVV10": -2.63, "optB88-vdW": -2.61, "BEEF-vdW": -1.77}], "agreement": {"margin": 0.1, "all methods": {"on_each_member's_sign": {"agree": 2, "disagree": 0}, "on_each_pair's_order": {"agree": 1, "disagree": 0}}, "r²SCAN+rVV10 against rev-vdW-DF2": {"on_each_member's_sign": {"agree": 2, "disagree": 0}, "on_each_pair's_order": {"agree": 1, "disagree": 0}, "mean_difference": -0.505, "mean_absolute_difference_as_percent_of_the_mean_size": 25.9, "mean_absolute_difference_in_changes_between_members_as_percent_of_their_mean_size": 34.6}, "optB88-vdW against rev-vdW-DF2": {"on_each_member's_sign": {"agree": 2, "disagree": 0}, "on_each_pair's_order": {"agree": 1, "disagree": 0}, "mean_difference": -0.43, "mean_absolute_difference_as_percent_of_the_mean_size": 22.1, "mean_absolute_difference_in_changes_between_members_as_percent_of_their_mean_size": 76.9}, "BEEF-vdW against rev-vdW-DF2": {"on_each_member's_sign": {"agree": 2, "disagree": 0}, "on_each_pair's_order": {"agree": 1, "disagree": 0}, "mean_difference": 0.325, "mean_absolute_difference_as_percent_of_the_mean_size": 16.7, "mean_absolute_difference_in_changes_between_members_as_percent_of_their_mean_size": 11.5}}}, {"quantity": "the change of work function, in eV", "methods_and_checks": ["Plane-wave PAW DFT in VASP 6.6.1, at 0 K with no vibrations. rev-vdW-DF2 relaxed the structures, and r²SCAN+rVV10, optB88-vdW and BEEF-vdW are single points on those. These calculations missed our marks against measured monolayers, as their changes of work function are off by 69 to 87%, mostly too negative, and their energies are unchecked. A second, harder search of 55 random layers found a packing over 0.1 eV lower for 3 of them, by up to 0.3 eV (16%). It moved their changes of work function, which depend strongly on the packing, by about 0.14 eV (12%) on average, and by up to 1.6 eV."], "members": [{"member": "R = 1H,1H,2H,2H-perfluorohexyl", "rev-vdW-DF2": -0.74, "r²SCAN+rVV10": -0.77, "optB88-vdW": -0.7, "BEEF-vdW": -0.61}, {"member": "R = 1H,1H,2H,2H-perfluorodecyl", "rev-vdW-DF2": -0.57, "r²SCAN+rVV10": -0.59, "optB88-vdW": -0.57, "BEEF-vdW": -0.46}], "agreement": {"margin": 0.3, "all methods": {"on_each_member's_sign": {"agree": 2, "disagree": 0}, "on_each_pair's_order": {"agree": 0, "disagree": 0, "too_close_to_tell": 1}}, "r²SCAN+rVV10 against rev-vdW-DF2": {"on_each_member's_sign": {"agree": 2, "disagree": 0}, "on_each_pair's_order": {"agree": 0, "disagree": 0, "too_close_to_tell": 1}, "mean_difference": -0.025, "mean_absolute_difference_as_percent_of_the_mean_size": 3.8, "mean_absolute_difference_in_changes_between_members_as_percent_of_their_mean_size": null}, "optB88-vdW against rev-vdW-DF2": {"on_each_member's_sign": {"agree": 2, "disagree": 0}, "on_each_pair's_order": {"agree": 0, "disagree": 0, "too_close_to_tell": 1}, "mean_difference": 0.02, "mean_absolute_difference_as_percent_of_the_mean_size": 3.1, "mean_absolute_difference_in_changes_between_members_as_percent_of_their_mean_size": null}, "BEEF-vdW against rev-vdW-DF2": {"on_each_member's_sign": {"agree": 2, "disagree": 0}, "on_each_pair's_order": {"agree": 0, "disagree": 0, "too_close_to_tell": 1}, "mean_difference": 0.12, "mean_absolute_difference_as_percent_of_the_mean_size": 18.3, "mean_absolute_difference_in_changes_between_members_as_percent_of_their_mean_size": null}}}]}